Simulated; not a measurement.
{"material": "amorphous Si₇₅Sc₂₅ oxynitride with 40% N", "family": "silicate, aluminate and oxynitride glasses", "design": {"Al": 0, "Mg": 0, "Sr": 0, "La": 0, "Y": 0, "Sc": 25, "Ta": 0, "Ti": 0, "nitrogen": 40}, "nominal_atomic_percent": {"Si": 29.27, "Sc": 9.76, "O": 36.59, "N": 24.39}, "method": "One small cell of this glass, which a learned potential quenched from the melt. r²SCAN in the DFT code relaxed the atoms without spin, in a cell whose volume the potential had set, and HSE06 was run on the result. A gap lies between a cell's highest filled and lowest empty levels at Γ, so tail and defect states count. The formation energy is from the elements' crystals and O₂ and N₂ molecules, with no correction. The quench is many orders of magnitude faster than any real melt's, and the glass has no hydrogen or pores, so a deposited film may be denser or lighter. This composition may crystallise, unmix or lose nitrogen when it is really melted.", "check_against_measurements": "None of these values has been checked against measurements.", "atoms_in_the_cell": {"N": 20, "O": 30, "Sc": 8, "Si": 24}, "shows_crystalline_order": false, "formation_energy_ev_per_atom": -2.29, "r2scan_gap_ev": 2.966, "hse06_gap_ev": 4.117, "relaxation": {"converged": true, "steps": 7, "energy_change_ev": -0.169, "largest_force_left_ev_per_angstrom": 0.02}, "structure_from_the_learned_potential": {"cubic_cell_side_angstrom": 10.052, "positions_angstrom": {"N": [[0.783, 8.636, 3.507], [4.895, 6.722, 6.531], [8.193, 2.452, 2.306], [5.467, 2.477, 3.704], [6.208, 0.697, 5.797], [1.556, 1.704, 0.166], [6.743, 8.139, 4.836], [4.847, 9.179, 0.016], [0.113, 0.206, 8.223], [2.686, 8.111, 1.637], [9.838, 2.842, 8.623], [7.047, 3.493, 8.072], [0.073, 9.317, 0.844], [9.546, 7.532, 7.986], [2.763, 7.121, 4.534], [1.977, 4.557, 9.53], [0.046, 6.367, 5.313], [9.368, 4.785, 7.042], [3.226, 1.538, 5.256], [6.067, 3.652, 1.364]], "O": [[2.258, 9.216, 9.328], [7.579, 9.143, 9.871], [4.275, 4.808, 5.033], [3.469, 6.833, 9.379], [7.413, 6.382, 6.707], [0.671, 1.75, 3.258], [1.095, 8.795, 6.048], [0.359, 6.787, 1.334], [6.231, 1.044, 8.563], [3.435, 5.752, 2.349], [8.074, 0.192, 3.763], [2.595, 5.791, 7.057], [6.674, 5.737, 3.081], [1.619, 3.932, 5.514], [9.312, 3.723, 4.499], [0.0, 4.176, 2.109], [0.736, 1.62, 6.119], [6.312, 8.603, 7.657], [8.633, 9.332, 6.187], [5.031, 7.798, 2.871], [7.667, 7.976, 2.166], [8.296, 1.726, 6.747], [4.526, 4.619, 8.495], [8.467, 5.154, 9.716], [3.425, 0.637, 2.104], [6.196, 0.817, 1.653], [5.351, 2.768, 6.47], [2.889, 3.359, 2.048], [2.408, 2.645, 7.755], [4.194, 1.807, 0.242]], "Sc": [[4.744, 4.348, 3.04], [1.492, 0.433, 4.436], [7.93, 4.634, 1.64], [8.243, 9.963, 1.844], [5.547, 3.163, 9.504], [1.685, 5.066, 1.451], [5.745, 4.773, 6.807], [8.938, 7.531, 10.016]], "Si": [[3.098, 5.449, 8.59], [6.521, 2.328, 2.411], [8.633, 4.076, 8.422], [2.177, 2.515, 6.153], [4.717, 0.44, 1.077], [3.493, 7.279, 2.915], [7.421, 9.722, 5.118], [6.247, 9.462, 9.005], [9.089, 6.428, 6.799], [0.963, 8.25, 1.879], [6.601, 7.385, 3.257], [1.438, 3.025, 9.054], [9.885, 8.961, 7.155], [6.698, 1.867, 7.123], [9.732, 1.633, 7.431], [2.809, 1.971, 1.279], [4.962, 1.735, 5.147], [3.343, 8.271, 0.031], [9.622, 2.902, 3.091], [6.27, 7.575, 6.386], [3.566, 6.135, 5.733], [0.978, 0.12, 9.705], [0.128, 4.62, 5.543], [1.11, 7.628, 4.815]]}}, "structure_relaxed_by_dft": {"cubic_cell_side_angstrom": 10.052, "positions_angstrom": {"N": [[0.753, 8.653, 3.507], [4.907, 6.677, 6.436], [8.189, 2.557, 2.324], [5.476, 2.457, 3.718], [6.227, 0.698, 5.807], [1.569, 1.719, 0.154], [6.766, 8.151, 4.846], [4.859, 9.185, 0.015], [0.101, 0.206, 8.22], [2.687, 8.123, 1.643], [9.853, 2.862, 8.617], [7.057, 3.475, 8.117], [0.081, 9.315, 0.839], [9.55, 7.537, 7.952], [2.724, 7.082, 4.512], [1.988, 4.579, 9.525], [0.025, 6.365, 5.312], [9.355, 4.791, 7.055], [3.234, 1.543, 5.255], [6.065, 3.672, 1.382]], "O": [[2.267, 9.244, 9.327], [7.588, 9.061, 9.859], [4.211, 4.746, 5.05], [3.449, 6.872, 9.364], [7.403, 6.379, 6.708], [0.668, 1.738, 3.249], [1.113, 8.777, 6.045], [0.372, 6.794, 1.327], [6.272, 0.996, 8.567], [3.434, 5.738, 2.34], [8.04, 0.214, 3.722], [2.576, 5.82, 7.05], [6.658, 5.705, 3.178], [1.619, 3.941, 5.527], [9.311, 3.702, 4.532], [0.028, 4.183, 2.145], [0.73, 1.645, 6.119], [6.289, 8.566, 7.65], [8.682, 9.372, 6.133], [5.017, 7.759, 2.935], [7.625, 7.925, 2.193], [8.301, 1.756, 6.742], [4.537, 4.685, 8.475], [8.486, 5.197, 9.726], [3.435, 0.638, 2.065], [6.218, 0.826, 1.649], [5.363, 2.758, 6.502], [2.89, 3.346, 2.045], [2.423, 2.669, 7.748], [4.222, 1.838, 0.228]], "Sc": [[4.718, 4.307, 3.058], [1.447, 0.433, 4.445], [7.913, 4.641, 1.695], [8.196, 9.833, 1.846], [5.534, 3.254, 9.521], [1.683, 5.055, 1.458], [5.762, 4.779, 6.768], [8.986, 7.476, 9.948]], "Si": [[3.093, 5.489, 8.574], [6.53, 2.343, 2.424], [8.632, 4.091, 8.445], [2.189, 2.52, 6.144], [4.74, 0.468, 1.051], [3.483, 7.257, 2.913], [7.428, 9.734, 5.098], [6.265, 9.427, 8.994], [9.075, 6.419, 6.777], [0.962, 8.257, 1.881], [6.581, 7.345, 3.312], [1.453, 3.046, 9.042], [9.899, 8.965, 7.134], [6.706, 1.857, 7.142], [9.723, 1.642, 7.436], [2.837, 1.974, 1.254], [4.967, 1.739, 5.17], [3.343, 8.3, 0.037], [9.63, 2.918, 3.113], [6.259, 7.566, 6.367], [3.535, 6.103, 5.713], [0.976, 0.132, 9.706], [0.127, 4.613, 5.56], [1.094, 7.621, 4.801]]}}, "run_times": ["a learned potential's quench at 7 K/ps in LAMMPS, 4 melts to a run, 4 runs (397 to 400 atoms): 4,417 to 4,477 s each on 4 vCPUs (AMD EPYC).", "a learned potential's quench of 6 small cells in LAMMPS (82 atoms): 309 s on 4 vCPUs (AMD EPYC).", "r²SCAN relaxation, 6 runs (82 atoms): 15 to 54 s each on 16 vCPUs (AMD EPYC, Intel Xeon).", "r²SCAN single point, 6 runs (82 atoms): 6 to 17 s each on 16 vCPUs (AMD EPYC, Intel Xeon).", "HSE06 single point, 6 runs (82 atoms): 13 to 32 s each on 16 vCPUs (AMD EPYC, Intel Xeon)."]}